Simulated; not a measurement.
{"material": "Fm-3m MgO(100) on P2₁/c Pb₂O₃(10-1)", "family": "junctions of semiconductors and insulators", "design": {"substrate": "Pb2O3", "film": "MgO", "fit": 1}, "method": "One abrupt interface between two stoichiometric slabs in vacuum, at 0 K, with the film strained to the substrate. Indices are on the axes of each space group's standard setting. Each crystal was relaxed beforehand in r²SCAN+rVV10 in VASP. The learned potential PET-MAD ranked its faces and endings, and with D3 chose the arrangement, and but for magnetic metals and some other magnets set the film's thinning and inner displacements and each slab's far face, which DFT holds as they are. r²SCAN+rVV10 in our DFT code (PAW, 480 eV, dipole correction) relaxed up to 6 Å on each side of the interface, and the same atoms of each slab alone, for up to three pairs of endings. The values are those of the pair with the highest work of separation less the cost of its two cuts, which is the potential's less what the bare slabs gain in DFT. Band edges are those of the unstrained bulk crystals in HSE06, plus any spin–orbit shift from r²SCAN in VASP, lined up by the atoms' potentials in each slab's middle, and followed to the interface along any field there.", "check_against_measurements": {"summary": "The valence offsets were compared with published measurements on 103 pairs, whatever face was measured, and the conduction offsets on 40, many of them derived from measured gaps. They were 0.91 and 0.93 eV off (root mean square). Half of the valence offsets were within 0.38 eV, but 19 missed by over 1 eV, and the worst by 3.9 eV. Sorted afterwards, those with a face that is said to be made neutral by a partly filled plane, or with a warning of a field, did no better than predicting no change, and those with a gap of over 6 eV were about 1.2 eV off. The work and the dipole are unchecked. About a fifth of the library was added after this comparison: most of its magnets, ordered alloys and semimetals, every crystal of over 24 atoms, and those with Pr, Nd or a noble gas.", "properties": {"valence offset": {"bar": "missed, with a mean error in a change of 0.92 eV, against a bar of 0.35 and 1.76 for predicting no change", "least_change_taken_as_resolved": "0.95 eV"}, "conduction offset": {"bar": "missed, with a mean error in a change of 0.70 eV, against a bar of 0.35 and 1.42 for predicting no change", "least_change_taken_as_resolved": "0.95 eV"}}}, "known_limit": "Our DFT code often warns that a k-mesh, which is shifted off Γ, lacks the crystal's symmetry. For 107 bulk crystals with that warning, the HSE06 gaps were within 0.1 eV of VASP's. Its effect on the slabs is untested.", "warnings": ["Nothing tests how far the two crystals would react in time, or whether this interface could be grown. Other faces, endings or oxygen contents can give very different values."], "substrate": {"formula": "Pb2O3", "space_group": "P2_1/c", "lattice_lengths_A": [7.562, 5.659, 7.824], "face": "(10-1)", "cells_in_the_ending": 1, "outer_planes_before_relaxing": "O, O₂ at 0.5 Å, Pb₂ at 1.1 Å, Pb₂ at 1.5 Å", "on_the_relaxed_bare_face": "each element's outermost atom lies at a depth of 0.0 Å for O and 0.9 Å for Pb", "hse06_gap_eV": 1.99, "r2scan_rvv10_gap_without_spin_orbit_coupling_eV": 1.41, "spin_orbit_coupling_included": true, "bare_ionisation_energy_eV": 6.59, "bare_electron_affinity_eV": 4.6}, "film": {"formula": "MgO", "space_group": "Fm-3m", "lattice_lengths_A": [4.185, 4.185, 4.185], "face": "(100)", "cells_in_the_ending": 1, "outer_planes_before_relaxing": "MgO, MgO at 2.1 Å", "on_the_relaxed_bare_face": "each element's outermost atom lies at a depth of 0.0 Å for O and 0.0 Å for Mg", "note": "The lattice lengths are the unstrained crystal's, and the bare levels the strained film's.", "hse06_gap_eV": 6.69, "r2scan_rvv10_gap_without_spin_orbit_coupling_eV": 5.78, "spin_orbit_coupling_included": false, "bare_ionisation_energy_eV": 6.1, "bare_electron_affinity_eV": -0.6}, "fit": "6 cells of MgO(100) on 1 of Pb₂O₃(10-1), with [011] along [010], in 48.0 Å² and 178 atoms; the film is strained by −4.4% and −4.4% in the plane and +2.8% along its normal", "values": {"valence_offset_eV": 0.2, "conduction_offset_eV": 4.9, "work_of_separation_J_per_m2": 0.74, "shortest_distance_across_A": 2.13, "interface_dipole_eV": -0.3, "alignment": "staggered (type II), with the lower conduction edge in Pb₂O₃ and the higher valence edge in MgO"}, "standard_errors": {}, "definitions": {"valence_offset_eV": "The film's valence edge less the substrate's.", "conduction_offset_eV": "The film's conduction edge less the substrate's.", "work_of_separation_J_per_m2": "The energy to part the interface into two relaxed slabs, with the film still strained.", "shortest_distance_across_A": "The shortest distance between an atom of the substrate and one of the film.", "interface_dipole_eV": "How far joining raises the film's levels against the substrate's, from where a common vacuum level puts them."}, "search": ["the learned potential PET-MAD, with D3's dispersion, relaxed 32 placings, and has a work of separation of 1.28 J/m² for this one", "Pb₂O₃ ends, before relaxing and in one cell of its face, in O, O₂ at 0.5 Å, Pb₂ at 1.1 Å, Pb₂ at 1.5 Å", "MgO ends, before relaxing and in one cell of its face, in MgO, MgO at 2.1 Å"], "other_endings": [], "bonding": "shortest distance across 2.13 Å (Mg–O, the film's atom first); contacts within 1.17 times their covalent radii and 0.7 Å of both atoms' shortest: Mg–O 6.2 per nm² at 2.13–2.29 Å, Mg–Pb 2.1 per nm² at 3.20 Å", "structure": {"cell_A": [[5.659, 0.0, 0.0], [0.0, 8.49, 0.0], [0.0, 0.0, 53.76]], "symbols": "O O O Pb Pb Pb Pb O O O O O O Pb Pb Pb Pb O O O O O O Pb Pb Pb Pb O O O O O O Pb Pb Pb Pb O O O O O O Pb Pb Pb Pb O O O O O O Pb Pb Pb Pb O O O O O O Pb Pb Pb Pb O O O Mg O Mg O Mg O Mg O Mg O Mg O Mg O Mg O Mg O Mg O Mg O Mg O Mg O Mg O Mg O Mg O Mg O Mg O Mg O Mg O Mg O Mg O Mg O Mg O Mg O Mg O Mg O Mg O Mg O Mg O Mg O Mg O Mg O Mg O Mg O Mg O Mg O Mg O Mg O Mg O Mg O Mg O Mg O Mg O Mg O Mg O Mg O Mg O Mg O Mg O Mg O Mg O Mg O Mg O", "substrate_atoms": 70, "positions_from_the_learned_potential_A": [[2.23, 5.74, 6.54], [4.98, 4.03, 6.76], [2.04, 2.29, 7.09], [4.13, 1.86, 7.48], [4.07, 5.79, 7.55], [1.28, 4.14, 7.66], [1.31, 7.99, 7.64], [3.53, 7.78, 8.16], [0.3, 6.04, 8.55], [3.04, 4.65, 9.05], [0.34, 3.17, 9.45], [3.41, 1.76, 9.8], [0.76, 0.1, 9.92], [4.25, 8.08, 10.51], [4.23, 3.64, 10.61], [1.45, 1.86, 10.87], [1.47, 5.86, 10.96], [4.93, 5.43, 11.46], [2.31, 3.71, 11.65], [5.28, 2.35, 12.07], [2.45, 0.83, 12.62], [5.14, 7.97, 13.04], [2.11, 6.28, 13.29], [4.3, 5.81, 13.74], [4.27, 1.36, 13.77], [1.39, 8.08, 14.13], [1.36, 3.63, 14.16], [3.55, 3.16, 14.61], [0.52, 1.46, 14.86], [3.21, 0.11, 15.28], [0.38, 7.08, 15.83], [3.35, 5.73, 16.24], [0.72, 4.04, 16.49], [4.19, 3.57, 16.95], [4.22, 7.61, 16.98], [1.44, 5.84, 17.33], [1.47, 1.39, 17.36], [4.94, 0.91, 17.82], [2.31, 7.71, 18.06], [5.28, 6.36, 18.48], [2.45, 4.84, 19.03], [5.14, 3.49, 19.45], [2.11, 1.8, 19.7], [4.3, 1.32, 20.15], [4.27, 5.36, 20.18], [1.39, 3.6, 20.54], [1.36, 7.64, 20.57], [3.55, 7.16, 21.02], [0.52, 5.47, 21.27], [3.21, 4.12, 21.69], [0.38, 2.6, 22.24], [3.35, 1.25, 22.66], [0.71, 8.0, 22.91], [4.16, 7.58, 23.31], [4.21, 3.11, 23.39], [1.42, 1.33, 23.69], [1.39, 5.43, 23.63], [4.92, 4.87, 24.34], [2.29, 3.21, 24.52], [5.32, 1.87, 24.93], [2.57, 0.38, 25.31], [5.33, 7.4, 25.71], [2.17, 5.61, 26.23], [4.43, 5.43, 26.55], [4.38, 0.87, 26.61], [1.57, 7.6, 26.72], [1.56, 3.22, 26.73], [3.55, 2.65, 27.47], [0.54, 0.65, 27.74], [3.37, 7.9, 27.8], [3.34, 2.75, 47.22], [4.75, 1.33, 47.22], [4.75, 1.33, 45.07], [3.34, 2.75, 45.05], [0.51, 8.41, 42.92], [4.76, 1.33, 42.9], [4.76, 1.33, 40.77], [3.34, 8.41, 40.77], [3.34, 2.75, 38.62], [4.76, 1.33, 38.62], [4.76, 1.33, 36.47], [0.51, 2.75, 36.47], [3.34, 2.74, 34.29], [4.76, 1.33, 34.37], [4.73, 1.33, 32.09], [3.34, 2.75, 32.27], [3.37, 2.73, 29.62], [4.74, 1.35, 30.05], [3.34, 8.41, 47.22], [4.75, 6.99, 47.22], [4.75, 6.99, 45.07], [3.34, 8.41, 45.05], [0.51, 5.58, 42.92], [4.76, 6.99, 42.9], [4.76, 6.99, 40.77], [3.34, 5.58, 40.77], [3.34, 8.41, 38.62], [4.76, 6.99, 38.62], [4.76, 6.99, 36.47], [0.51, 8.41, 36.47], [3.34, 8.41, 34.28], [4.76, 6.99, 34.35], [4.76, 7.02, 32.11], [3.34, 8.4, 32.22], [3.33, 8.39, 29.83], [4.77, 6.98, 30.05], [3.34, 5.58, 47.22], [4.75, 4.16, 47.22], [4.75, 4.16, 45.07], [3.34, 5.58, 45.05], [0.51, 2.75, 42.92], [4.76, 4.16, 42.9], [4.76, 4.16, 40.77], [3.34, 2.75, 40.77], [3.34, 5.58, 38.62], [4.76, 4.16, 38.62], [4.76, 4.16, 36.47], [0.51, 5.58, 36.47], [3.34, 5.58, 34.28], [4.76, 4.17, 34.35], [4.74, 4.14, 32.12], [3.33, 5.58, 32.17], [3.34, 5.59, 30.03], [4.76, 4.17, 29.99], [0.51, 2.75, 47.22], [1.92, 1.33, 47.22], [1.92, 1.33, 45.07], [0.51, 2.75, 45.05], [3.34, 8.41, 42.92], [1.93, 1.33, 42.9], [1.93, 1.33, 40.77], [0.51, 8.41, 40.77], [0.51, 2.75, 38.62], [1.93, 1.33, 38.62], [1.93, 1.33, 36.47], [3.34, 2.75, 36.47], [0.51, 2.74, 34.28], [1.92, 1.33, 34.38], [1.95, 1.33, 32.09], [0.51, 2.75, 32.18], [0.51, 2.73, 30.05], [1.95, 1.36, 30.05], [0.51, 8.41, 47.22], [1.92, 6.99, 47.22], [1.92, 6.99, 45.07], [0.51, 8.41, 45.05], [3.34, 5.58, 42.92], [1.93, 6.99, 42.9], [1.93, 6.99, 40.77], [0.51, 5.58, 40.77], [0.51, 8.41, 38.62], [1.93, 6.99, 38.62], [1.93, 6.99, 36.47], [3.34, 8.41, 36.47], [0.51, 8.42, 34.28], [1.93, 6.99, 34.36], [1.92, 7.02, 32.12], [0.51, 8.42, 32.23], [0.5, 8.46, 29.81], [1.89, 6.98, 30.01], [0.51, 5.58, 47.22], [1.92, 4.16, 47.22], [1.92, 4.16, 45.07], [0.51, 5.58, 45.05], [3.34, 2.75, 42.92], [1.93, 4.16, 42.9], [1.93, 4.16, 40.77], [0.51, 2.75, 40.77], [0.51, 5.58, 38.62], [1.93, 4.16, 38.62], [1.93, 4.16, 36.47], [3.34, 5.58, 36.47], [0.51, 5.58, 34.28], [1.92, 4.17, 34.36], [1.94, 4.14, 32.13], [0.52, 5.56, 32.18], [0.5, 5.58, 30.06], [1.93, 4.16, 29.92]], "relaxed_positions_A": [[2.23, 5.74, 6.54], [4.98, 4.03, 6.76], [2.04, 2.29, 7.09], [4.13, 1.86, 7.48], [4.07, 5.79, 7.55], [1.28, 4.14, 7.66], [1.31, 7.99, 7.64], [3.53, 7.78, 8.16], [0.3, 6.04, 8.55], [3.04, 4.65, 9.05], [0.34, 3.17, 9.45], [3.41, 1.76, 9.8], [0.76, 0.1, 9.92], [4.25, 8.08, 10.51], [4.23, 3.64, 10.61], [1.45, 1.86, 10.87], [1.47, 5.86, 10.96], [4.93, 5.43, 11.46], [2.31, 3.71, 11.65], [5.28, 2.35, 12.07], [2.45, 0.83, 12.62], [5.14, 7.97, 13.04], [2.11, 6.28, 13.29], [4.3, 5.81, 13.74], [4.27, 1.36, 13.77], [1.39, 8.08, 14.13], [1.36, 3.63, 14.16], [3.55, 3.16, 14.61], [0.52, 1.46, 14.86], [3.21, 0.11, 15.28], [0.38, 7.08, 15.83], [3.35, 5.73, 16.24], [0.72, 4.04, 16.49], [4.19, 3.57, 16.95], [4.22, 7.61, 16.98], [1.44, 5.84, 17.33], [1.47, 1.39, 17.36], [4.94, 0.91, 17.82], [2.31, 7.71, 18.06], [5.28, 6.36, 18.48], [2.45, 4.84, 19.03], [5.14, 3.49, 19.45], [2.11, 1.8, 19.7], [4.3, 1.32, 20.15], [4.27, 5.36, 20.18], [1.39, 3.6, 20.54], [1.36, 7.64, 20.57], [3.55, 7.16, 21.02], [0.52, 5.47, 21.27], [3.21, 4.12, 21.69], [0.38, 2.6, 22.24], [3.35, 1.25, 22.66], [0.71, 8.08, 22.83], [4.2, 7.6, 23.33], [4.21, 3.1, 23.41], [1.44, 1.35, 23.73], [1.43, 5.36, 23.8], [4.94, 4.83, 24.38], [2.29, 3.22, 24.49], [5.28, 1.8, 24.87], [2.58, 0.31, 25.27], [5.36, 7.37, 25.69], [2.17, 5.61, 26.2], [4.41, 5.45, 26.62], [4.38, 0.86, 26.59], [1.57, 7.59, 26.75], [1.52, 3.27, 27.05], [3.57, 2.62, 27.43], [0.56, 0.7, 27.69], [3.41, 7.84, 27.74], [3.32, 2.68, 47.18], [4.73, 1.26, 47.18], [4.73, 1.26, 45.03], [3.32, 2.68, 45.01], [0.49, 8.34, 42.88], [4.73, 1.26, 42.86], [4.73, 1.26, 40.73], [3.32, 8.34, 40.73], [3.32, 2.68, 38.58], [4.73, 1.26, 38.58], [4.73, 1.26, 36.43], [0.49, 2.68, 36.43], [3.32, 2.66, 34.27], [4.73, 1.26, 34.27], [4.71, 1.26, 32.06], [3.31, 2.69, 32.15], [3.37, 2.64, 29.6], [4.73, 1.26, 29.97], [3.32, 8.34, 47.18], [4.73, 6.92, 47.18], [4.73, 6.92, 45.03], [3.32, 8.34, 45.01], [0.49, 5.51, 42.88], [4.73, 6.92, 42.86], [4.73, 6.92, 40.73], [3.32, 5.51, 40.73], [3.32, 8.34, 38.58], [4.73, 6.92, 38.58], [4.73, 6.92, 36.43], [0.49, 8.34, 36.43], [3.32, 8.34, 34.24], [4.73, 6.91, 34.25], [4.73, 6.93, 32.06], [3.31, 8.31, 32.1], [3.32, 8.31, 29.81], [4.75, 6.89, 29.94], [3.32, 5.51, 47.18], [4.73, 4.09, 47.18], [4.73, 4.09, 45.03], [3.32, 5.51, 45.01], [0.49, 2.68, 42.88], [4.73, 4.09, 42.86], [4.73, 4.09, 40.73], [3.32, 2.68, 40.73], [3.32, 5.51, 38.58], [4.73, 4.09, 38.58], [4.73, 4.09, 36.43], [0.49, 5.51, 36.43], [3.32, 5.51, 34.28], [4.73, 4.1, 34.26], [4.71, 4.07, 32.07], [3.29, 5.49, 32.04], [3.31, 5.5, 29.93], [4.73, 4.08, 29.91], [0.49, 2.68, 47.18], [1.9, 1.26, 47.18], [1.9, 1.26, 45.03], [0.49, 2.68, 45.01], [3.32, 8.34, 42.88], [1.9, 1.26, 42.86], [1.9, 1.26, 40.73], [0.49, 8.34, 40.73], [0.49, 2.68, 38.58], [1.9, 1.26, 38.58], [1.9, 1.26, 36.43], [3.32, 2.68, 36.43], [0.48, 2.66, 34.27], [1.9, 1.26, 34.27], [1.93, 1.26, 32.05], [0.5, 2.69, 32.08], [0.48, 2.65, 30.01], [1.93, 1.29, 29.97], [0.49, 8.34, 47.18], [1.9, 6.92, 47.18], [1.9, 6.92, 45.03], [0.49, 8.34, 45.01], [3.32, 5.51, 42.88], [1.9, 6.92, 42.86], [1.9, 6.92, 40.73], [0.49, 5.51, 40.73], [0.49, 8.34, 38.58], [1.9, 6.92, 38.58], [1.9, 6.92, 36.43], [3.32, 8.34, 36.43], [0.49, 8.34, 34.24], [1.9, 6.91, 34.26], [1.89, 6.93, 32.08], [0.49, 8.34, 32.1], [0.48, 8.38, 29.83], [1.87, 6.89, 29.84], [0.49, 5.51, 47.18], [1.9, 4.09, 47.18], [1.9, 4.09, 45.03], [0.49, 5.51, 45.01], [3.32, 2.68, 42.88], [1.9, 4.09, 42.86], [1.9, 4.09, 40.73], [0.49, 2.68, 40.73], [0.49, 5.51, 38.58], [1.9, 4.09, 38.58], [1.9, 4.09, 36.43], [3.32, 5.51, 36.43], [0.48, 5.51, 34.28], [1.9, 4.09, 34.28], [1.91, 4.07, 32.24], [0.51, 5.48, 32.06], [0.47, 5.49, 29.95], [1.87, 4.07, 29.42]], "largest_force_eV_per_A": 0.046}, "run_times": ["structure search with the learned potential PET-MAD and D3 (178 atoms): 291 s on 16 vCPUs (AMD EPYC).", "r²SCAN+rVV10 potentials and edges of a bulk crystal in our DFT code, 2 runs (2 to 20 atoms): 6 to 25 s each on 16 vCPUs (Intel Xeon).", "HSE06 band edges of a bulk crystal in our DFT code (20 atoms): 13 s on 60 vCPUs (AMD EPYC).", "HSE06 band edges of a bulk crystal in our DFT code (2 atoms): 4 s on 16 vCPUs (AMD EPYC).", "r²SCAN+rVV10 relaxation of a slab in our DFT code, 3 runs (70 to 178 atoms): 71 to 1,015 s each on 16 vCPUs (AMD EPYC).", "r²SCAN+rVV10 single point of a slab in our DFT code, 3 runs (70 to 178 atoms): 52 to 262 s each on 16 vCPUs (AMD EPYC, Intel Xeon)."]}